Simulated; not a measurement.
{"reaction": "RhCl3 + HN(CH3)2 → Rh(N(CH3)2)Cl2 + HCl", "what": "Protolysis in the gas: the N(CH3)2 of HN(CH3)2 takes the place of Cl on Rh, and that leaves with its H.", "about": "One reaction of two uncharged molecules in the gas. The first is a precursor for atomic layer or chemical vapour deposition, a fragment of one or the product of its earlier exchanges, and the other a co-reactant, etchant, by-product or radical that it may meet. Such reactions run where doses overlap, and are only analogues of those on a surface. The reaction was listed by rule, so the same pair may react faster in another way, and its molecules may never have been made. Each is taken as a monomer, though some, such as BH3 and many of Al's, dimerise. Formulas show which atoms are joined, and no multiple bonds.", "method": {"program": "PySCF 2.15.1, in Gaussian basis sets with density fitting. Elements beyond Kr have scalar-relativistic core potentials, and lighter ones no relativity.", "search": "The learned potential OrbMol-v2 searched each molecule's shapes, conformers and spins. It sought the path from random guesses with the bonds half made, and by drawing the free molecules together, and followed each saddle down on both sides. Isomers of one complex are taken to interconvert freely.", "structures": "The lowest few forms of each molecule and the lowest path's saddles were relaxed in ωB97X-D3(BJ), in def2-TZVP with def2-SVP on C and H. So were that path's intermediates, and the reactants' complex and the deepest one where the potential binds them by over 34 kJ/mol, in one whole spin. That functional also gave the harmonic vibrations (by finite differences), the dipoles, the Mayer bond orders and the Hirshfeld charges, whose free atoms are spherical, spin-restricted Hartree–Fock ones.", "energies": "Single points on those structures in def2-TZVPD, with no counterpoise correction. ωB97M-V is the main method, and each molecule has the spin that is lowest in it. Open shells are unrestricted, and so is a singlet saddle, pair's complex or molecule with a partly filled d shell, where ωB97X-D3(BJ) finds that lower. Those states were tested for stability only in that functional, from which the others start. The d⁰ molecules of Cr, Ru and Os were tested too, unless a doubt says otherwise, but are taken as open shells only where all four functionals prefer that by 8 kJ/mol or more, since exact exchange favours it. Other singlet molecules are restricted and untested. r²SCAN has no exact exchange, and usually puts barriers too low. Spin–orbit coupling is left out, but for the levels of free O, OH and halogen atoms, which are from separate first-order PBE0 runs in our DFT code.", "CCSD(T)": "On restricted Hartree–Fock orbitals with a frozen core, in def2-TZVPP, plus MP2's change on going to def2-QZVPP. It isn't extrapolated to a complete basis. Transition metals' outer s and p shells, and the d shells of Ga to Br and In to I, are correlated in these valence bases with no counterpoise correction, which overbinds their saddles and complexes (by up to 26 kJ/mol, or 39%, in a few tests in MP2).", "thermal_terms": "Ideal gases at 1 bar, of rigid rotors with unscaled harmonic vibrations, each in one conformer. The entropy of modes under about 100 cm⁻¹ is damped by Grimme's formula. All the methods share these terms.", "rates": "Transition-state theory from the free reactants over each saddle, with Eckart's tunnelling. That is in series with their meeting, as hard spheres 5 Å across, and with the products' parting, by detailed balance with such a meeting (or for a single product, with its falling apart at kT/h). They're forward rates, in the limit of high pressure, with any complex in a steady state. An error of 10 kJ/mol changes one eightfold at 300 °C. The shared entropies' error can be tenfold too, and isn't in the spread."}, "known_errors": ["Against measurements on small molecules, ωB97M-V missed three of our five marks. Its reaction enthalpies are off by 7 kJ/mol on average (8%) in 27 cases with no transition metal, which passed, and by 20 (24%) in 14 with one, which missed. Its 16 rates of abstraction are off threefold on average, which passed. Its 12 other rates are off twentyfold, and their changes between like cases by 106%, which missed. The worst are its only two of transition metals: Ti(NMe2)4 with NH3 is ten million times too slow, for no known reason, and Fe(CO)4 with H2, which changes spin, 20,000 times too fast. Its 20 activation energies are off by 7 kJ/mol (42%), which missed. In that order CCSD(T), which lacks that Ti case, is off by 6%, 16%, elevenfold, eightfold and 21%. Four more cases have no calculated rate. Nearly all the rates are of silanes and germanes, and none is of Mo, W, Ru, Rh or Ir, nor of an exchange between centres, a silylation, an addition to an oxo or a transfer of O.", "In 47 random cases with a rate, most of them small, a separate search from other random starts gave one over ten times higher in 1 (2%), by 300,000 times, and over ten times lower in 2.", "DFT refines only the potential's lowest saddle for a stage, unless that fails. "], "molecules": {"RhCl3": {"spin": "singlet", "other_spins_over_it_kJ_mol": {"triplet": {"ωB97M-V": 8.6, "PW6B95-D3(BJ)": -3.1, "PBE0-D3(BJ)": -10.5, "r²SCAN-D4": -22.6}, "quintet": {"ωB97M-V": 30.4, "PW6B95-D3(BJ)": 22.2, "PBE0-D3(BJ)": 11.1, "r²SCAN-D4": -10.9}}, "reacting_bonds": ["Rh–Cl 2.16 Å, order 1.09"], "charges_e": ["Rh +0.47"], "dipole_D": 2.44, "symmetry_number": 3}, "HN(CH3)2": {"spin": "singlet", "reacting_bonds": ["H–N 1.01 Å, order 0.98"], "dipole_D": 1.07, "symmetry_number": 1}, "Rh(N(CH3)2)Cl2": {"spin": "triplet", "other_spins_over_it_kJ_mol": {"singlet": {"ωB97M-V": 6.9, "PW6B95-D3(BJ)": -1.3, "PBE0-D3(BJ)": -1.5, "r²SCAN-D4": -4.3}}, "reacting_bonds": ["Rh–N 1.86 Å, order 1.03"], "charges_e": ["Rh +0.41"], "dipole_D": 4.47, "symmetry_number": 2}, "HCl": {"spin": "singlet", "reacting_bonds": ["H–Cl 1.28 Å, order 0.99"], "dipole_D": 1.26, "symmetry_number": 1}}, "reaction_enthalpy_at_298_K_kJ_mol": {"ωB97M-V": -45.6, "PW6B95-D3(BJ)": -44.8, "PBE0-D3(BJ)": -54.1, "r²SCAN-D4": -63.5, "CCSD(T)": -23.7, "range": "39.8 kJ/mol, 86% of their mean size", "signs": "agree"}, "of_which_zero_point_kJ_mol": -14.9, "reaction_entropy_at_298_K_J_mol_K": -1.4, "ωB97M-V_reaction_free_energy_at_1_bar_kJ_mol": {"100 °C": -44.6, "200 °C": -44.0, "300 °C": -43.6, "400 °C": -43.3}, "paths": [{"whole_spin": "singlet", "tries": 192, "path": "The lowest found. A lower one may exist.", "stages": [{"saddle_between": "the reactants' complex and the products' complex, by descents in DFT", "imaginary_mode_cm-1": "182i", "enthalpy_over_the_free_reactants_at_298_K_kJ_mol": {"ωB97M-V": -51.3, "PW6B95-D3(BJ)": -43.9, "PBE0-D3(BJ)": -48.3, "r²SCAN-D4": -54.6, "CCSD(T)": -67.1, "range": "23.2 kJ/mol, 44% of their mean size", "signs": "agree"}, "of_which_zero_point_kJ_mol": -8.6, "entropy_at_298_K_J_mol_K": -171.9, "parting": ["Rh–Cl 2.54 Å, order 0.40", "H–N 2.91 Å, order 0.00"], "forming": ["Rh–N 1.93 Å, order 0.96", "H–Cl 1.29 Å, order 0.94"], "other_bonds_between_the_two": ["Rh–C 2.28 Å, order 0.24", "Rh–H 1.83 Å, order 0.28"], "charge_on_the_first_reactants_atoms_e": -0.19, "structure_Å": "Rh 0.00 0.00 0.00; Cl -1.30 -1.01 -1.52; Cl 1.20 1.30 1.81; Cl -0.31 -1.63 1.49; C 2.02 -1.14 -1.72; H 2.08 -2.01 -1.05; H 1.30 -1.35 -2.52; H 3.02 -0.98 -2.16; N 1.70 0.03 -0.91; H 2.06 0.35 1.96; C 1.13 1.14 -1.62; H 0.08 1.42 -1.16; H 0.87 0.95 -2.67; H 1.68 2.08 -1.47"}], "lowest_complexes_found": [{"what": "the reactants' complex", "enthalpy_over_the_free_reactants_at_298_K_kJ_mol": {"ωB97M-V": -187.5, "PW6B95-D3(BJ)": -174.5, "PBE0-D3(BJ)": -181.8, "r²SCAN-D4": -179.6, "range": "13.0 kJ/mol, 7% of their mean size", "signs": "agree"}, "entropy_at_298_K_J_mol_K": -171.8, "parting": ["Rh–Cl 2.29 Å, order 0.86", "H–N 1.02 Å, order 0.93"], "forming": ["Rh–N 1.97 Å, order 0.76", "H–Cl 2.52 Å, order 0.04"], "charge_on_the_first_reactants_atoms_e": -0.39}]}, {"whole_spin": "triplet", "tries": 216, "path": "The lowest found. A lower one may exist.", "stages": [{"saddle_between": "the reactants' complex and the products' complex, by descents in DFT", "imaginary_mode_cm-1": "248i", "enthalpy_over_the_free_reactants_at_298_K_kJ_mol": {"ωB97M-V": -16.9, "PW6B95-D3(BJ)": -17.4, "PBE0-D3(BJ)": -33.2, "r²SCAN-D4": -47.0, "CCSD(T)": -25.5, "range": "30.1 kJ/mol, 108% of their mean size", "signs": "agree"}, "of_which_zero_point_kJ_mol": -8.9, "entropy_at_298_K_J_mol_K": -159.2, "parting": ["Rh–Cl 2.68 Å, order 0.42", "H–N 1.69 Å, order 0.11"], "forming": ["Rh–N 1.93 Å, order 0.93", "H–Cl 1.36 Å, order 0.79"], "charge_on_the_first_reactants_atoms_e": -0.15, "spin_on_them": 1.97, "structure_Å": "Rh 0.00 0.00 0.00; Cl 0.66 -1.83 1.14; Cl -1.66 0.67 -1.35; Cl 1.04 1.73 1.76; C 2.37 -0.51 -1.49; H 1.79 -0.85 -2.36; H 3.33 -0.12 -1.84; H 2.54 -1.36 -0.82; N 1.68 0.56 -0.76; H 1.83 1.24 0.77; C 1.52 1.77 -1.58; H 0.95 2.53 -1.04; H 1.02 1.56 -2.54; H 2.53 2.17 -1.78"}]}], "rates": {"whole_spin": "singlet", "°C": [100, 200, 300, 400], "log10_rate_constant_cm3_per_molecule_and_s": {"ωB97M-V": [-9.5, -9.7, -10.3, -10.8], "PW6B95-D3(BJ)": [-9.7, -10.4, -11.0, -11.4], "PBE0-D3(BJ)": [-9.5, -10.0, -10.6, -11.0], "r²SCAN-D4": [-9.4, -9.6, -10.1, -10.6], "CCSD(T)": [-9.4, -9.4, -9.5, -9.8], "range": [0.3, 1.0, 1.5, 1.6]}, "ωB97M-V_log10_chance_per_collision": [0.0, -0.4, -1.0, -1.5], "ωB97M-V_limited_at_300_°C_by": "a saddle", "ωB97M-V_tunnelling_factor_at_the_highest_saddle": [1.0, 1.0, 1.0, 1.0]}, "doubts": ["Some of these results are doubtful; see the notes after them."], "notes_on_the_results": {"doubts": ["RhCl3 is lower as a triplet in PW6B95-D3(BJ) (3 kJ/mol) and PBE0-D3(BJ) (10 kJ/mol) and r²SCAN-D4 (23 kJ/mol), but every method's values are for the singlet.", "RhCl3 is lower as a quintet in r²SCAN-D4 (11 kJ/mol), but every method's values are for the singlet.", "Rh(N(CH3)2)Cl2 is lower as a singlet in r²SCAN-D4 (4 kJ/mol), but every method's values are for the triplet.", "The rate is the singlet path's, which the products in their lowest spins can reach only by a change of spin. That crossing wasn't calculated, and can make it far slower, unless they can first form in that spin at little cost.", "Its highest saddle lies below the free reactants in electronic energy, where transition-state theory overstates the rate. No barrier was sought on the way into the complex before it.", "At 100 °C and 1 bar a complex's free energy in ωB97M-V is 79 kJ/mol under both the free reactants' and the products'. So once collisions have cooled it the pair can be held there, and the products may come far more slowly than this rate, which counts only free reactants."]}, "run_times": ["search over shapes, conformers and spins, with the learned potential OrbMol-v2, 4 runs (2 to 12 atoms): 10 to 76 s each on 4 vCPUs (AMD EPYC).", "ωB97X-D3(BJ) relaxations and vibrations, and single points in four functionals, in PySCF (4 atoms): 2,170 s on 16 vCPUs (AMD EPYC).", "ωB97X-D3(BJ) relaxations and vibrations, and single points in four functionals, in PySCF, 2 runs (2 to 10 atoms): 8 to 95 s each on 4 vCPUs (AMD EPYC).", "ωB97X-D3(BJ) relaxations and vibrations, and single points in four functionals, in PySCF (12 atoms): 1,814 s on 8 vCPUs (AMD EPYC).", "search for a reaction's path, with the learned potential OrbMol-v2, 4 runs (14 atoms): 309 to 936 s each on 16 vCPUs (AMD EPYC).", "ωB97X-D3(BJ) saddle search and vibrations, and single points in four functionals, in PySCF, 2 runs (14 atoms): 2,093 to 3,693 s each on 8 vCPUs (AMD EPYC).", "ωB97X-D3(BJ) relaxation of a complex, its vibrations, and single points in four functionals, in PySCF (14 atoms): 953 s on 8 vCPUs (AMD EPYC).", "CCSD(T) in a triple-zeta basis, and MP2 in that and a quadruple-zeta one, in PySCF, 3 runs (12 to 14 atoms): 2,850 to 18,671 s each on 32 vCPUs (AMD EPYC, Intel Xeon).", "CCSD(T) in a triple-zeta basis, and MP2 in that and a quadruple-zeta one, in PySCF (4 atoms): 411 s on 8 vCPUs (AMD EPYC).", "CCSD(T) in a triple-zeta basis, and MP2 in that and a quadruple-zeta one, in PySCF, 2 runs (2 to 10 atoms): 4 to 91 s each on 4 vCPUs (AMD EPYC)."]}